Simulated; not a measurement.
{"property": "ideal tensile strength", "host": "BN", "host_structure": "zinc-blende", "load": "tension along [1 0 0]", "series": ["Ideal strengths of zinc-blende BN", "The ideal strength of zinc-blende crystals in tension along [1 0 0]"], "definition": "The crystal is stretched along [1 0 0], which is z, with its atoms and the other five stresses relaxed. The x axis is along [0 1 0]. The ideal strength is the first peak of the true stress against the engineering strain, along a path that keeps the cell's periodicity and the symmetry that the load leaves. It is an upper bound for a crystal with no defects, and real ones usually fail far below it.", "method": "r²SCAN, PBEsol and RPBE each relaxed the crystal and followed its own path, in VASP 6.6.1 (a patched build), in a cell of 2 atoms with 21,952 k-points and Gaussian smearing of 0.1 eV. All values are from plane waves to 600 eV and the PAW datasets B_GW and N_GW_new. Stresses were corrected for the basis's Pulay stress. An optimiser of ours relaxed whatever the load's symmetry leaves free, until what was left should change the stress by about 1% or 0.02 GPa, though a point, even the peak, can be some 6% high where the crystal is about to give way. The highest point was then nudged, within that symmetry, and relaxed again more tightly. A fall of under 2% or 0.03 GPa isn't counted as a peak. The peak is the highest calculated point, so its strain can be off by half a step, and its stress can be about 2% low. HSE06 is a single point at r²SCAN's peak, on 512 k-points. Its stress is the slope of its energy along that path, with r²SCAN's change to the finer mesh added, so it only estimates its own peak. The runs had no spin. r²SCAN's path was tested near its highest stress, and further back if it was unstable there. The test took the phonons by finite displacements (Phonopy), at the 16 wavevectors of a supercell of 32 atoms with 216 k-points, and long waves in every direction from the elastic constants under that stress. It misses instabilities at other wavevectors, and any that has healed by that strain. Wavevectors are in the conventional cell's reciprocal vectors. A long wave's stiffness isn't given where a phonon at Γ is imaginary. Gaps are those on the k-mesh. There is no spin–orbit coupling, zero-point motion or temperature.", "known_errors": "On the cases calculated so far, the main method missed its check against published measurements, most of them taken from abstracts or at second hand: the limit in tension should be at least the strength of the best whiskers, nanowires and sheets, and was 2.4 times that at the median of 31 axes. But it was over 10% below in 5, mostly fcc metals along [1 1 0], whose measurements are themselves doubtful. Over all, the order was right in 84% of the pairs whose measurements differ by over 30%. In a sample of cases, a finer k-mesh with less smearing moved most peaks by under 1%, but several metals' by up to 7%. Where a curve pauses, the mesh can also decide whether that pause counts as the first peak, and so change the value severalfold. Single points in a second code, our DFT code, on the same structures gave most peak stresses within 2%, and all over 1 GPa within 6%. Where PBEsol's peak was estimated in the same way as HSE06's, as a test, it missed that functional's own by 1% at the median, but by over 10% in a few cases.", "peak_stress_GPa": {"r2SCAN": 189.8, "PBEsol": 188.1, "RPBE": 172.3, "HSE06": 200.0}, "agreement": "The methods span 27.7 GPa, or 15% of their mean size.", "strain_at_the_peak_percent": {"r2SCAN": 45.0, "PBEsol": 45.0, "RPBE": 42.5}, "how_the_path_ends": {"r2SCAN, PBEsol and RPBE": "The stress passes through a smooth peak."}, "earlier_instability": "In r²SCAN the path becomes unstable at very roughly 25.2% strain and 155.7 GPa, which is 82% of its highest stress, by a long elastic wave that runs along about (1, 0, 0) in x, y and z and moves the atoms along (0, 1, 0). The tests place it only between 155.1 and 164.0 GPa. Beyond that the crystal would leave this path. It may fail there, or turn into a less symmetric form that carries more, which wasn't followed.", "peak_stress_over_modulus_under_this_load_r2SCAN": 0.249, "unstrained_crystal": {"space_group": "F-43m (216)", "conventional_cell_to_which_the_indices_refer": {"r2SCAN": {"a_ang": 3.61}, "PBEsol": {"a_ang": 3.606}, "RPBE": {"a_ang": 3.643}}, "modulus_under_this_load_from_the_elastic_constants_r2SCAN_GPa": 763, "the_same_from_a_parabola_through_the_path's_first_three_points_r2SCAN_GPa": 763, "structure_r2SCAN": {"cell_ang": [[1.805, 1.805, 0.0], [0.0, 1.805, 1.805], [1.805, 0.0, 1.805]], "atoms_ang": ["B 0.000 0.000 0.000", "N 0.902 0.902 0.902"]}}, "path_r2SCAN": {"columns": ["strain_percent", "stress_GPa", "energy_meV_per_atom", "volume_change_percent", "strain_along_x_percent", "strain_along_y_percent", "the_B–N_bond_that_stretches_most_ang", "gap_eV"], "rows": ["0.0 | 0.02 | 0.0 | 0.0 | 0.0 | 0.0 | 1.563 | 4.98", "1.0 | 7.64 | 1.4 | 0.7 | -0.2 | -0.2 | 1.567 | 4.87", "2.5 | 19.1 | 8.7 | 1.7 | -0.4 | -0.4 | 1.572 | 4.7", "5.0 | 37.9 | 34.4 | 3.5 | -0.7 | -0.7 | 1.582 | 4.43", "7.5 | 56.1 | 76.8 | 5.5 | -0.9 | -0.9 | 1.594 | 4.18", "10.0 | 73.7 | 135.2 | 7.6 | -1.1 | -1.1 | 1.606 | 3.95", "12.5 | 90.3 | 208.7 | 9.8 | -1.2 | -1.2 | 1.619 | 3.73", "15.0 | 105.9 | 296.4 | 12.0 | -1.3 | -1.3 | 1.632 | 3.51", "17.5 | 120.3 | 397.5 | 14.4 | -1.3 | -1.3 | 1.646 | 3.31", "20.0 | 133.3 | 510.9 | 17.0 | -1.3 | -1.3 | 1.662 | 3.12", "22.5 | 145.0 | 635.6 | 19.7 | -1.1 | -1.1 | 1.678 | 2.93", "25.0 | 155.1 | 770.5 | 22.7 | -0.9 | -0.9 | 1.695 | 2.74", "27.5 | 164.0 | 914.6 | 25.7 | -0.7 | -0.7 | 1.712 | 2.56", "30.0 | 171.6 | 1066.8 | 28.8 | -0.5 | -0.5 | 1.729 | 2.38", "32.5 | 177.8 | 1226.1 | 32.0 | -0.2 | -0.2 | 1.747 | 2.21", "35.0 | 182.7 | 1391.5 | 35.3 | 0.1 | 0.1 | 1.766 | 2.04", "37.5 | 186.3 | 1561.8 | 38.8 | 0.5 | 0.5 | 1.785 | 1.83", "40.0 | 188.6 | 1736.2 | 42.4 | 0.9 | 0.9 | 1.804 | 1.45", "42.5 | 189.8 | 1913.6 | 46.1 | 1.3 | 1.3 | 1.823 | 1.09", "45.0 | 189.8 | 2093.0 | 49.9 | 1.7 | 1.7 | 1.843 | 0.75", "47.5 | 188.6 | 2273.4 | 53.9 | 2.1 | 2.1 | 1.863 | 0.44", "50.0 | 186.3 | 2453.9 | 57.9 | 2.6 | 2.6 | 1.884 | 0.0", "52.5 | 182.3 | 2632.9 | 62.0 | 3.1 | 3.1 | 1.904 | 0.0"]}, "tests_of_stability_r2SCAN": {"columns": ["strain_percent", "lowest_phonon", "stiffness_of_the_softest_long_wave_GPa"], "rows": ["22.5 | 12.05 THz at q = (0, 1, 0) | 85.4", "25.0 | 9.06 THz at q = (0, 1, 0) | 43.1", "27.5 | 3.94 THz at q = (0, 1, 0) | -560.7", "30.0 | 7.05i THz at q = (0, 1, 0) | –", "35.0 | 13.46i THz at Γ | –"]}, "path_PBEsol_strain_percent_and_stress_GPa": "0.0 -0.06; 1.0 7.22; 2.5 18.1; 5.0 36.2; 7.5 53.8; 10.0 70.8; 12.5 87.0; 15.0 102.2; 17.5 116.4; 20.0 129.4; 22.5 141.1; 25.0 151.5; 27.5 160.4; 30.0 168.1; 32.5 174.6; 35.0 179.8; 37.5 183.6; 40.0 186.3; 42.5 187.8; 45.0 188.1; 47.5 187.0; 50.0 183.9", "path_RPBE_strain_percent_and_stress_GPa": "0.0 0.01; 1.0 7.05; 2.5 17.6; 5.0 35.0; 7.5 51.8; 10.0 68.0; 12.5 83.3; 15.0 97.6; 17.5 110.8; 20.0 122.8; 22.5 133.4; 25.0 142.6; 27.5 150.6; 30.0 157.4; 32.5 162.8; 35.0 167.0; 37.5 169.9; 40.0 171.7; 42.5 172.3; 45.0 171.7; 47.5 170.0; 50.0 166.9", "at_the_highest_stress_r2SCAN": {"space_group": "I-4m2 (119)", "stresses_xx_yy_zz_yz_xz_xy_GPa_tension_positive": [-0.03, -0.03, 189.8, 0.0, 0.0, 0.0], "bonds_in_the_cell_with_their_lengths_unstrained_and_here_ang": ["4 B–N: 1.56 to 1.84"], "structure": {"cell_ang": [[1.835, 1.835, 0.0], [0.0, 1.835, 2.617], [1.835, 0.0, 2.617]], "atoms_ang": ["B 0.000 0.000 0.000", "N 0.918 0.918 1.309"]}}, "gaps_there_on_HSE06's_mesh_eV": {"HSE06": 1.6, "r2SCAN": 0.75}, "run_times": ["r²SCAN relaxation of the crystal, in VASP (2 atoms): 62 s on 16 vCPUs (AMD EPYC).", "r²SCAN relaxations along the path, in VASP (2 atoms): 607 s on 16 vCPUs (Intel Xeon).", "HSE06 single point at the peak, in VASP (2 atoms): 85 s on 32 vCPUs (AMD EPYC).", "r²SCAN single point at the peak, in VASP (2 atoms): 11 s on 16 vCPUs (AMD EPYC).", "r²SCAN phonons and stiffness of the unstrained crystal, in VASP (32 atoms): 944 s on 32 vCPUs (Intel Xeon).", "r²SCAN phonons and stiffness of the strained crystal, in VASP, 5 runs (32 atoms): 786 to 1,300 s each on 32 vCPUs (AMD EPYC, Intel Xeon).", "PBEsol relaxation of the crystal, in VASP (2 atoms): 21 s on 16 vCPUs (AMD EPYC).", "PBEsol relaxations along the path, in VASP (2 atoms): 342 s on 16 vCPUs (Intel Xeon).", "RPBE relaxation of the crystal, in VASP (2 atoms): 31 s on 16 vCPUs (AMD EPYC).", "RPBE relaxations along the path, in VASP (2 atoms): 437 s on 16 vCPUs (Intel Xeon)."]}